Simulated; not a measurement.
{"material": "P-4m2 InGaP₂(100) [zincblende (110)] on Fd-3m Ge(110)", "family": "junctions of semiconductors and insulators", "design": {"substrate": "Ge", "film": "InGaP2", "fit": 1}, "method": "One abrupt interface between two stoichiometric slabs in vacuum, at 0 K, with the film strained to the substrate. Indices are on the axes of each space group's standard setting. Each crystal was relaxed beforehand in r²SCAN+rVV10 in VASP. The learned potential PET-MAD ranked its faces and endings, and with D3 chose the arrangement, and but for magnetic metals and some other magnets set the film's thinning and inner displacements and each slab's far face, which DFT holds as they are. r²SCAN+rVV10 in our DFT code (PAW, 480 eV, dipole correction) relaxed up to 6 Å on each side of the interface, and the same atoms of each slab alone, for up to three pairs of endings. The values are those of the pair with the highest work of separation less the cost of its two cuts, which is the potential's less what the bare slabs gain in DFT. Band edges are those of the unstrained bulk crystals in HSE06, plus any spin–orbit shift from r²SCAN in VASP, lined up by the atoms' potentials in each slab's middle, and followed to the interface along any field there.", "check_against_measurements": {"summary": "The valence offsets were compared with published measurements on 103 pairs, whatever face was measured, and the conduction offsets on 40, many of them derived from measured gaps. They were 0.91 and 0.93 eV off (root mean square). Half of the valence offsets were within 0.38 eV, but 19 missed by over 1 eV, and the worst by 3.9 eV. Sorted afterwards, those with a face that is said to be made neutral by a partly filled plane, or with a warning of a field, did no better than predicting no change, and those with a gap of over 6 eV were about 1.2 eV off. The work and the dipole are unchecked. About a fifth of the library was added after this comparison: most of its magnets, ordered alloys and semimetals, every crystal of over 24 atoms, and those with Pr, Nd or a noble gas.", "properties": {"valence offset": {"bar": "missed, with a mean error in a change of 0.92 eV, against a bar of 0.35 and 1.76 for predicting no change", "least_change_taken_as_resolved": "0.95 eV"}, "conduction offset": {"bar": "missed, with a mean error in a change of 0.70 eV, against a bar of 0.35 and 1.42 for predicting no change", "least_change_taken_as_resolved": "0.95 eV"}}}, "known_limit": "Our DFT code often warns that a k-mesh, which is shifted off Γ, lacks the crystal's symmetry. For 107 bulk crystals with that warning, the HSE06 gaps were within 0.1 eV of VASP's. Its effect on the slabs is untested.", "warnings": ["Under this face, InGaP₂'s ordered cell has planes with unlike shares of In and Ga, where a random alloy's are alike. So its bare levels and the values belong to this ordering and ending, and needn't be the alloy's.", "InGaP₂ is a small ordered cell, which stands for a crystal whose mixed atoms are usually disordered. Its gap and band edges may differ from a random one's by a few tenths of an eV.", "Nothing tests how far the two crystals would react in time, or whether this interface could be grown. Other faces, endings or oxygen contents can give very different values."], "substrate": {"formula": "Ge", "space_group": "Fd-3m", "lattice_lengths_A": [5.658, 5.658, 5.658], "face": "(110)", "cells_in_the_ending": 1, "outer_planes_before_relaxing": "Ge₂, Ge₂ at 2.0 Å", "hse06_gap_eV": 0.67, "r2scan_rvv10_gap_without_spin_orbit_coupling_eV": 0.44, "spin_orbit_coupling_included": true, "bare_ionisation_energy_eV": 4.73, "bare_electron_affinity_eV": 4.06}, "film": {"formula": "InGaP2", "space_group": "P-4m2", "lattice_lengths_A": [3.985, 3.985, 5.709], "face": "(100)", "cells_in_the_ending": 1, "outer_planes_before_relaxing": "GaP, InP at 2.0 Å", "on_the_relaxed_bare_face": "each element's outermost atom lies at a depth of 0.0 Å for P, 0.7 Å for Ga and 2.1 Å for In", "note": "The lattice lengths are the unstrained crystal's, and the bare levels the strained film's.", "hse06_gap_eV": 1.78, "r2scan_rvv10_gap_without_spin_orbit_coupling_eV": 1.39, "spin_orbit_coupling_included": true, "bare_ionisation_energy_eV": 5.76, "bare_electron_affinity_eV": 3.98}, "fit": "1 cell of InGaP₂(100) on 1 of Ge(110), with [010] along [1-10], in 22.6 Å² and 48 atoms; the film is strained by +0.4% and −0.9% in the plane and +0.4% along its normal", "values": {"valence_offset_eV": -0.95, "conduction_offset_eV": 0.16, "work_of_separation_J_per_m2": 2.22, "shortest_distance_across_A": 2.35, "interface_dipole_eV": 0.08, "alignment": "straddling (type I), with the lower conduction edge in Ge and the higher valence edge in Ge"}, "standard_errors": {}, "definitions": {"valence_offset_eV": "The film's valence edge less the substrate's.", "conduction_offset_eV": "The film's conduction edge less the substrate's.", "work_of_separation_J_per_m2": "The energy to part the interface into two relaxed slabs, with the film still strained.", "shortest_distance_across_A": "The shortest distance between an atom of the substrate and one of the film.", "interface_dipole_eV": "How far joining raises the film's levels against the substrate's, from where a common vacuum level puts them."}, "search": ["the learned potential PET-MAD, with D3's dispersion, relaxed 32 placings of 2 pairs of endings, and has a work of separation of 2.26 J/m² for this one", "Ge ends, before relaxing and in one cell of its face, in Ge₂, Ge₂ at 2.0 Å", "InGaP₂ ends, before relaxing and in one cell of its face, in GaP, InP at 2.0 Å", "InGaP₂'s indices are on its ordered cell's axes, and its (100) is the (110) face of its parent zincblende", "the far face of Ge, away from the interface, is capped with hydrogen, which the count of atoms includes"], "other_endings": ["in the same DFT with InGaP₂ ending in InP, GaP at 2.0 Å, which ranks 0.13 J/m² behind: valence offset −0.91 eV, conduction offset +0.20 eV, dipole −0.23 eV and work of separation 2.09 J/m², with a bare ionisation energy of 5.41 eV for InGaP₂ and P–Ge nearest across (its joined cell's furthest atom, of In, moved 0.08 Å)"], "bonding": "shortest distance across 2.35 Å (P–Ge, the film's atom first); contacts within 1.17 times their covalent radii and 0.7 Å of both atoms' shortest: P–Ge 4.4 per nm² at 2.35 Å, Ga–Ge 4.4 per nm² at 2.45 Å", "structure": {"cell_A": [[4.001, 0.0, 0.0], [0.0, 5.658, 0.0], [0.0, 0.0, 60.48]], "symbols": "Ge Ge Ge Ge Ge Ge Ge Ge Ge Ge Ge Ge Ge Ge Ge Ge Ge Ge Ge Ge Ge Ge H H In P Ga P In P Ga P In P Ga P In P Ga P In P Ga P In P Ga P", "substrate_atoms": 24, "positions_from_the_learned_potential_A": [[2.0, 4.23, 8.83], [0.0, 2.85, 8.83], [0.0, 1.42, 10.8], [2.0, 0.0, 10.8], [2.0, 4.25, 12.8], [0.0, 2.83, 12.8], [0.0, 1.41, 14.8], [2.0, 5.66, 14.8], [2.0, 4.24, 16.8], [0.0, 2.83, 16.8], [0.0, 1.41, 18.8], [2.0, 0.0, 18.8], [2.0, 4.24, 20.81], [0.0, 2.83, 20.81], [0.0, 1.41, 22.81], [2.0, 5.66, 22.81], [2.0, 4.24, 24.81], [0.0, 2.83, 24.81], [4.0, 1.41, 26.81], [2.0, 5.64, 26.82], [2.0, 4.31, 28.87], [0.0, 2.89, 28.77], [2.0, 5.14, 7.58], [0.01, 1.94, 7.59], [3.99, 3.53, 52.34], [2.0, 4.87, 52.9], [2.0, 0.31, 50.78], [4.0, 1.61, 50.75], [4.0, 3.14, 48.71], [2.0, 4.69, 48.74], [1.99, 0.3, 46.73], [3.99, 1.59, 46.73], [3.99, 3.12, 44.73], [1.99, 4.66, 44.73], [1.99, 0.3, 42.73], [3.99, 1.59, 42.73], [3.99, 3.12, 40.73], [1.99, 4.66, 40.73], [1.99, 0.3, 38.73], [3.99, 1.59, 38.73], [3.99, 3.12, 36.73], [1.99, 4.66, 36.73], [2.0, 0.31, 34.77], [4.0, 1.59, 34.71], [4.0, 3.13, 32.71], [2.0, 4.67, 32.78], [2.0, 0.22, 30.76], [0.0, 1.55, 30.69]], "relaxed_positions_A": [[2.0, 4.23, 8.83], [0.0, 2.85, 8.83], [0.0, 1.42, 10.8], [2.0, 0.0, 10.8], [2.0, 4.25, 12.8], [0.0, 2.83, 12.8], [0.0, 1.41, 14.8], [2.0, 5.66, 14.8], [2.0, 4.24, 16.8], [0.0, 2.83, 16.8], [0.0, 1.41, 18.8], [2.0, 0.0, 18.8], [2.0, 4.24, 20.81], [0.0, 2.83, 20.81], [0.0, 1.41, 22.81], [2.0, 5.66, 22.81], [2.0, 4.25, 24.81], [-0.0, 2.83, 24.8], [4.0, 1.42, 26.8], [2.0, 5.65, 26.81], [2.0, 4.31, 28.86], [-0.0, 2.89, 28.76], [2.0, 5.14, 7.58], [0.01, 1.94, 7.59], [4.0, 3.52, 52.36], [2.0, 4.86, 52.92], [2.0, 0.3, 50.8], [4.0, 1.6, 50.77], [4.0, 3.13, 48.73], [2.0, 4.68, 48.76], [2.0, 0.29, 46.76], [4.0, 1.58, 46.76], [4.0, 3.12, 44.76], [2.0, 4.66, 44.76], [2.0, 0.29, 42.76], [4.0, 1.58, 42.76], [4.0, 3.12, 40.76], [2.0, 4.66, 40.76], [2.0, 0.29, 38.76], [4.0, 1.58, 38.76], [4.0, 3.12, 36.76], [2.0, 4.66, 36.76], [2.0, 0.3, 34.77], [4.0, 1.59, 34.73], [4.0, 3.12, 32.71], [2.0, 4.66, 32.79], [2.0, 0.21, 30.76], [-0.0, 1.55, 30.7]], "largest_force_eV_per_A": 0.018}, "run_times": ["structure search with the learned potential PET-MAD and D3 (48 atoms): 84 s on 16 vCPUs (Intel Xeon).", "r²SCAN+rVV10 potentials and edges of a bulk crystal in our DFT code, 2 runs (2 to 4 atoms): 3 to 5 s each on 16 vCPUs (AMD EPYC).", "HSE06 band edges of a bulk crystal in our DFT code, 2 runs (2 to 4 atoms): 4 to 8 s each on 16 vCPUs (AMD EPYC).", "r²SCAN+rVV10 relaxation of a slab in our DFT code, 5 runs (24 to 48 atoms): 25 to 95 s each on 16 vCPUs (AMD EPYC).", "r²SCAN+rVV10 single point of a slab in our DFT code, 5 runs (24 to 48 atoms): 10 to 38 s each on 16 vCPUs (AMD EPYC)."]}